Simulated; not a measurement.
{"formula": "Ca2Au3InGe4", "space_group": "P-4m2", "property": "orbital make-up of the electronic states", "method": {"name": "r²SCAN, with Löwdin's projections of the states", "program": "our DFT code", "known_error": "In our tests on 61 crystals, our DFT code and VASP agreed within 0.05 eV on a centre and 1 point on a share nine times in ten, but another choice of orbitals often changes a share by 10 to 60% of itself, and typically moves a centre by 0.1 eV, or by 0.3 for an early metal's d and 0.7 for a metal's p."}, "notes": ["Our DFT code projects the states on free atoms' orbitals, made orthogonal by Löwdin's method, and our own script averages over energy, so counts and shares are approximate.", "A shell's centre is the mean energy of the middle 80% of its filled states, over all its element's atoms, and its marks are the means around their 10% and 90% points. Its count includes its share of the bonds, so a formally empty shell has one too.", "Energies are from the Fermi level, and states are counted down to −12 eV, or −17 for In 5s, In 5p, Ge 4s and Ge 4p. A shell may have gaps between its marks, so its centre is a mean and needn't be a level. Weight in a distant band can pull a mark far out, and the centre too.", "Densities of states are of both spins, and are converged to about 5%, except beside narrow peaks and in dips. Those at the Fermi level are averaged over about 0.1 eV, so beside a steep edge they take in its tail.", "The rest of the states lies in shells that aren't named, such as most elements' outer s, or in no orbital, as between the atoms. Most metals' empty p shells aren't projected on, so their neighbours' counts and shares take in part of that weight.", "The empty d shell of Ca is projected on for the shares, and not for the counts.", "The d shell of Ca is wide enough to take in part of the neighbours' states, so its weight at the Fermi level can be too high.", "These states are calculated without spin–orbit coupling, which would split Au 5d and In 5p."], "structure": {"cell": {"a": 4.295, "c": 11.438}, "sites": [["Ca", "2g", 0, 0.5, 0.2566], ["Au", "1a", 0, 0, 0], ["Au", "2g", 0, 0.5, 0.6367], ["In", "1b", 0.5, 0.5, 0], ["Ge", "1c", 0.5, 0.5, 0.5], ["Ge", "1d", 0, 0, 0.5], ["Ge", "2g", 0, 0.5, 0.853]], "relaxed_in": "r²SCAN", "starting_structure": "a guess, made by putting other elements into a known structure and scaling its cell"}, "values": {"filled_shells": {"Au 5d": {"electrons_per_atom": 9.6, "centre_eV": -5.39, "lower_mark_eV": -6.6, "upper_mark_eV": -3.6}, "In 5s": {"electrons_per_atom": 1.1, "centre_eV": -6.77, "lower_mark_eV": -10.9, "upper_mark_eV": -2.4}, "In 5p": {"electrons_per_atom": 2.2, "centre_eV": -4.81, "lower_mark_eV": -10.0, "upper_mark_eV": -1.3}, "Ge 4s": {"electrons_per_atom": 1.6, "centre_eV": -8.67, "lower_mark_eV": -11.2, "upper_mark_eV": -2.6}, "Ge 4p": {"electrons_per_atom": 3.2, "centre_eV": -3.48, "lower_mark_eV": -7.2, "upper_mark_eV": -0.8}}, "states_at_the_fermi_level_per_eV_per_atom": 0.23, "mean_states_per_eV_per_atom_in_ranges_from_the_fermi_level": {"−1.5 to 0 eV": 0.35, "−0.3 to 0 eV": 0.23, "0 to 0.3 eV": 0.28, "0 to 1.5 eV": 0.28}, "shares_at_the_fermi_level_percent": {"Ge 4p": 53, "Ca 3d": 12, "Au 5d": 12, "Ge 4s": 9, "In 5p": 3, "In 5s": 1, "the rest": 10}, "states_at_the_fermi_level_per_eV_per_atom_of_its_element": {"Ca 3d": 0.14, "Au 5d": 0.094, "In 5s": 0.029, "In 5p": 0.063, "Ge 4s": 0.052, "Ge 4p": 0.31}}, "ground_state": {"method": "r²SCAN", "program": "our DFT code", "energy_above_hull_meV_per_atom": 96, "magnetic_order": "none"}, "notes_on_the_results": {"notes": ["Within 1.5 eV of the Fermi level the density of states, per eV and atom and averaged over about 0.1 eV, is highest (0.50) at the upper end of that range. Within 1.5 eV of the Fermi level it is lowest (0.15) at +0.75 eV."]}, "run_times": {"this_property": ["Our DFT code, r²SCAN single point with density of states, 2 runs (10 atoms, 192 k-points, 1,350-point k-mesh for the density of states): 27 s each on 16 vCPUs (AMD EPYC).", "Of these, the runs added for the analysis of the shells (methods run: r²SCAN) used 7.2 vCPU-minutes.", "Of these, the runs added for the analysis of the Fermi level (methods run: r²SCAN) used 7.2 vCPU-minutes.", "A calculation may also rest on runs that weren't added for it."]}}